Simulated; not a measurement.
{"formula": "Fr2O", "space_group": "R-3m", "property": "Bader charges", "method": {"name": "r²SCAN+rVV10, with Bader's analysis of the density", "program": "our DFT code", "known_error": "In our tests on over 100 crystals, our DFT code's and VASP's mean charges of an element differed by 0.01 e in the median, and by about 0.3 e at most, in perchlorates, where our DFT code's match a calculation with all the electrons."}, "notes": ["A Bader charge is not an oxidation state: in a salt it's usually smaller, and in an alloy it also counts how the atoms share the space.", "Our own script averages the atoms' charges, and gives any maximum of the density on a bond between two like atoms of a non-metal or metalloid to those atoms.", "The values leave out spin–orbit coupling.", "The remaining notes are on the crystal's structure and ground state.", "Nearly all the compounds of Fr from which the hull is built are copies of like elements' compounds, so a missing competing phase is likelier than usual."], "caution": "The crystal's structure or ground state is in some doubt; see the notes after the results.", "values": {"mean_charges_e": {"Fr": 0.71, "O": -1.43}, "mean_basin_volumes_Å3": {"Fr": 42.9, "O": 17.9}}, "structure": {"cell": {"a": 4.163, "c": 20.731}, "sites": [["Fr", "6c", 0, 0, 0.2561], ["O", "3a", 0, 0, 0]], "relaxed_in": "r²SCAN+rVV10", "starting_structure": "a guess, made by putting other elements into another crystal's structure, with its cell estimated from like compounds, by learned potentials and a fit to DFT's volumes"}, "ground_state": {"method": "r²SCAN+rVV10", "program": "our DFT code", "energy_above_hull_meV_per_atom": 0, "magnetic_order": "none"}, "notes_on_the_results": {"notes": ["The remaining notes are on the crystal's structure and ground state.", "At its size, the gap in r²SCAN+rVV10 is typically 20 to 40% too narrow, by our tests, and can be under half the real one."]}, "run_times": {"this_property": ["Our DFT code, r²SCAN+rVV10 single point with Bader charges (3 atoms, 392 k-points): 18 s on 4 vCPUs (Intel Xeon)."]}}